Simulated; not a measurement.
{"material": "Cmcm LaRh(010) on Pmn2₁ AgCu₂PS₄(010)", "family": "metals on semiconductors and insulators", "design": {"substrate": "AgCu2PS4", "film": "LaRh", "fit": 1}, "method": "One abrupt interface between two stoichiometric slabs in vacuum, at 0 K, with the film strained to the substrate. Indices are on the axes of each space group's standard setting. Each crystal was relaxed beforehand in r²SCAN+rVV10 in VASP. The learned potential PET-MAD ranked its faces and endings, and with D3 chose the arrangement, and but for magnetic metals and some other magnets set the film's thinning and inner displacements and each slab's far face, which DFT holds as they are. r²SCAN+rVV10 in our DFT code (PAW, 480 eV, dipole correction) relaxed up to 6 Å on each side of the interface, and the same atoms of each slab alone, for up to three pairs of endings. The values are those of the pair with the highest work of separation less the cost of its two cuts, which is the potential's less what the bare slabs gain in DFT. Band edges are those of the unstrained bulk crystals in HSE06, plus any spin–orbit shift from r²SCAN in VASP, lined up by the atoms' potentials in each slab's middle, and followed to the interface along any field there.", "check_against_measurements": {"summary": "The barriers were compared with published measurements on 249 pairs, whatever face was measured and with a pair's two barriers related by its measured gap, and were 0.45 eV off for electrons and 0.53 for holes (root mean square), with the largest misses on wide gaps. Their differences between two substrates under one metal beat predicting none, though for electrons only narrowly without the gaps of over 5 eV, but those between two metals on one substrate didn't: they were 0.44 eV off against 0.38, though 70% of those measured at 0.2 eV or more had the right sign. The works were compared with those of 62 pairs, mostly from liquid drops on ceramics or glass and then raised by 28% (the median by which the solid metals' calculated surface energies exceed their liquids' measured surface tensions), and were 0.76 J/m² too high on average, most of all on nitrides, SiC and diamond, and their differences were worse than predicting none (1.04 against 0.54 J/m²). The dipole is unchecked. Where two metals' barriers were calculated to differ by 0.65 eV or more, the measured difference was typically a third of that, so a ranking of metals is the calculation's, and may not hold in real contacts. The 25 electron barriers that were calculated at 0.6 eV or less, with 1.5 eV or more for holes, were 0.5 eV too low on average. About a fifth of the library was added after this comparison: most of its magnets, ordered alloys and semimetals, every crystal of over 24 atoms, and those with Pr, Nd or a noble gas. Eleven electron barriers with those metals, seven of them Cr's, were then 0.77 eV off, or 0.43 without Cr on BN, which was 2.2 eV too low. Three more were stopped unfinished.", "properties": {"electron barrier": {"bar": "missed, with an error in a change of substrate of 0.63 eV, against a bar of 0.40 and 1.31 for predicting no change", "least_change_taken_as_resolved": "0.65 eV"}, "hole barrier": {"bar": "missed, with an error in a change of substrate of 0.80 eV, against a bar of 0.40 and 1.71 for predicting no change", "least_change_taken_as_resolved": "0.8 eV"}}, "failed": {"a barrier's change between two metals on one substrate": "an error of 0.44 eV, against a bar of 0.40 and 0.38 for predicting no change", "work of separation": "an error in a change of 1.04 J/m², against a bar of 0.45 and 0.54 for predicting no change"}}, "known_limit": "Against measurements of liquid metals on crystals with a gap, this method's works of separation did worse than predicting no change. They are those of ideal, clean faces, and can be many times the measured ones, above all on diamond, SiC and nitrides.", "warnings": ["Nothing tests how far the two crystals would react in time, or whether this interface could be grown. Other faces, endings or oxygen contents can give very different values."], "caution": "Some of these results are doubtful; see the notes after them.", "substrate": {"formula": "AgCu2PS4", "space_group": "Pmn2_1", "lattice_lengths_A": [7.581, 6.244, 6.148], "face": "(010)", "cells_in_the_ending": 1, "outer_planes_before_relaxing": "Cu₂S₂, PS at 0.8 Å, AgS at 1.2 Å, AgS at 3.0 Å", "on_the_relaxed_bare_face": "each element's outermost atom lies at a depth of 0.0 Å for S, 0.8 Å for Cu, 0.9 Å for P and 1.2 Å for Ag", "hse06_gap_eV": 2.49, "r2scan_rvv10_gap_without_spin_orbit_coupling_eV": 1.58, "spin_orbit_coupling_included": true, "bare_ionisation_energy_eV": 5.96, "bare_electron_affinity_eV": 3.46}, "film": {"formula": "LaRh", "space_group": "Cmcm", "lattice_lengths_A": [3.966, 11.513, 4.098], "face": "(010)", "cells_in_the_ending": 1, "outer_planes_before_relaxing": "La, Rh at 0.6 Å, Rh at 2.6 Å", "on_the_relaxed_bare_face": "each element's outermost atom lies at a depth of 0.0 Å for La and 0.7 Å for Rh", "note": "The lattice lengths are the unstrained crystal's, and the bare levels the strained film's.", "bare_work_function_eV": 2.68}, "fit": "6 cells of LaRh(010) on 2 of AgCu₂PS₄(010), with [100] along [100], in 93.2 Å² and 144 atoms; the film is strained by +0.0% and −4.4% in the plane and +3.5% along its normal", "values": {"electron_barrier_eV": 1.2, "hole_barrier_eV": 1.3, "work_of_separation_J_per_m2": 1.98, "shortest_distance_across_A": 2.38, "interface_dipole_eV": -1.98}, "standard_errors": {}, "definitions": {"electron_barrier_eV": "The substrate's conduction edge less the Fermi level.", "hole_barrier_eV": "The Fermi level less the substrate's valence edge.", "work_of_separation_J_per_m2": "The energy to part the interface into two relaxed slabs, with the film still strained.", "shortest_distance_across_A": "The shortest distance between an atom of the substrate and one of the film.", "interface_dipole_eV": "How far joining raises the film's levels against the substrate's, from where a common vacuum level puts them."}, "search": ["the learned potential PET-MAD, with D3's dispersion, relaxed 32 placings, and has a work of separation of 2.29 J/m² for this one", "AgCu₂PS₄ ends, before relaxing and in one cell of its face, in Cu₂S₂, PS at 0.8 Å, AgS at 1.2 Å, AgS at 3.0 Å", "LaRh ends, before relaxing and in one cell of its face, in La, Rh at 0.6 Å, Rh at 2.6 Å"], "other_endings": [], "bonding": "shortest distance across 2.38 Å (Rh–S, the film's atom first); contacts within 1.17 times their covalent radii and 0.7 Å of both atoms' shortest: Rh–S 4.3 per nm² at 2.38–2.46 Å, Rh–Cu 2.1 per nm² at 2.58–2.60 Å, La–S 20.4 per nm² at 2.85–3.23 Å, La–P 1.1 per nm² at 3.09 Å, La–Cu 6.4 per nm² at 3.16–3.41 Å", "structure": {"cell_A": [[0.0, 7.581, 0.0], [-12.296, 0.0, 0.0], [0.0, 0.0, 43.2]], "symbols": "S S Cu Cu S P Ag S S Ag P S Cu Cu S S S S Cu Cu S P Ag S S Ag P S Cu Cu S S S S Cu Cu S P Ag S S Ag P S Cu Cu S S S S Cu Cu S P Ag S S Ag P S Cu Cu S S S S Cu Cu S P Ag S S Ag P S Cu Cu S S S S Cu Cu S P Ag S S Ag P S Cu Cu S S La Rh Rh La La Rh Rh La La Rh Rh La La Rh Rh La La Rh Rh La La Rh Rh La La Rh Rh La La Rh Rh La La Rh Rh La La Rh Rh La La Rh Rh La La Rh Rh La", "substrate_atoms": 96, "positions_from_the_learned_potential_A": [[-0.81, 2.13, 7.54], [-0.81, 5.48, 7.55], [-2.88, 1.99, 8.34], [-2.89, 5.6, 8.34], [-4.13, 3.8, 8.05], [-0.05, 3.8, 8.45], [-6.21, 0.01, 8.78], [-3.68, 0.01, 8.96], [-0.53, 3.79, 10.51], [-3.07, 3.79, 10.52], [-3.1, 0.0, 10.96], [-1.04, 7.58, 11.15], [-6.14, 1.93, 11.68], [-6.14, 5.64, 11.69], [-3.87, 1.7, 11.86], [-3.87, 5.89, 11.86], [-0.79, 2.12, 13.85], [-0.79, 5.47, 13.85], [-3.04, 1.88, 13.99], [-3.04, 5.71, 13.99], [-4.11, 3.79, 14.58], [-0.02, 3.79, 14.79], [-6.14, 0.0, 15.04], [-3.64, 0.0, 15.14], [-0.56, 3.79, 16.79], [-3.06, 3.79, 16.89], [-3.1, 0.0, 17.14], [-1.04, 0.0, 17.35], [-6.12, 1.92, 17.94], [-6.12, 5.67, 17.94], [-3.86, 1.68, 18.09], [-3.86, 5.91, 18.09], [-0.67, 2.05, 20.09], [-0.7, 5.47, 20.08], [-2.94, 2.03, 20.13], [-2.97, 5.46, 20.13], [-4.06, 3.73, 21.15], [-0.01, 3.77, 21.0], [-5.9, 7.54, 20.82], [-3.43, 7.56, 20.97], [-0.95, 3.74, 22.87], [-3.73, 5.05, 23.25], [-3.38, 7.49, 23.01], [-1.26, 7.49, 23.43], [-7.38, 1.79, 24.45], [-7.3, 5.58, 24.5], [-3.26, 1.86, 25.58], [-3.24, 5.55, 25.71], [-6.96, 2.13, 7.54], [-6.96, 5.48, 7.55], [-9.03, 1.99, 8.34], [-9.03, 5.6, 8.34], [-10.28, 3.8, 8.05], [-6.2, 3.8, 8.45], [-0.06, 0.01, 8.78], [-9.83, 0.01, 8.96], [-6.68, 3.79, 10.51], [-9.22, 3.79, 10.52], [-9.24, 0.0, 10.96], [-7.18, 7.58, 11.15], [-12.28, 1.93, 11.68], [-12.29, 5.64, 11.69], [-10.02, 1.7, 11.86], [-10.02, 5.89, 11.86], [-6.93, 2.12, 13.85], [-6.93, 5.47, 13.85], [-9.19, 1.88, 13.99], [-9.19, 5.71, 13.99], [-10.26, 3.79, 14.58], [-6.17, 3.79, 14.79], [-12.28, 0.0, 15.04], [-9.79, 0.0, 15.14], [-6.71, 3.79, 16.79], [-9.21, 3.79, 16.89], [-9.25, 0.0, 17.14], [-7.19, 0.0, 17.35], [-12.27, 1.92, 17.94], [-12.27, 5.67, 17.94], [-10.01, 1.68, 18.09], [-10.01, 5.91, 18.09], [-6.91, 2.13, 20.12], [-6.95, 5.37, 20.15], [-9.17, 1.98, 20.18], [-9.24, 5.68, 20.25], [-10.21, 3.78, 21.15], [-6.18, 3.75, 21.17], [-11.94, 7.52, 21.51], [-9.48, 0.09, 21.42], [-6.82, 3.69, 23.3], [-9.6, 5.16, 23.19], [-8.67, 7.56, 23.43], [-6.53, 7.46, 23.33], [-0.19, 1.81, 23.67], [-0.08, 5.63, 23.67], [-11.14, 1.82, 25.43], [-11.19, 5.55, 25.55], [-11.31, 5.43, 35.66], [-9.27, 7.32, 35.07], [-11.32, 3.54, 33.02], [-9.27, 5.44, 32.48], [-11.4, 3.71, 29.83], [-9.2, 5.46, 29.16], [-11.92, 5.51, 27.86], [-9.24, 7.47, 26.4], [-7.21, 5.43, 35.66], [-5.17, 7.32, 35.07], [-7.22, 3.54, 33.02], [-5.17, 5.44, 32.48], [-7.2, 3.65, 29.8], [-5.26, 5.45, 29.15], [-7.21, 5.59, 27.11], [-5.31, 7.5, 26.07], [-3.11, 5.43, 35.66], [-1.07, 7.32, 35.07], [-3.12, 3.54, 33.02], [-1.07, 5.44, 32.48], [-3.07, 3.68, 29.89], [-1.02, 6.22, 30.05], [-2.51, 5.46, 27.98], [-1.09, 7.5, 26.34], [-11.31, 1.64, 35.66], [-9.27, 3.53, 35.07], [-11.32, 7.33, 33.02], [-9.27, 1.65, 32.48], [-10.97, 7.5, 29.75], [-9.2, 1.85, 29.13], [-11.87, 1.88, 27.75], [-9.21, 3.67, 26.52], [-7.21, 1.64, 35.66], [-5.17, 3.53, 35.07], [-7.22, 7.33, 33.02], [-5.17, 1.65, 32.48], [-7.19, 7.43, 29.67], [-5.26, 1.84, 29.1], [-7.22, 1.76, 27.08], [-5.3, 3.67, 26.37], [-3.11, 1.64, 35.66], [-1.07, 3.53, 35.07], [-3.12, 7.33, 33.02], [-1.07, 1.65, 32.48], [-3.45, 7.5, 29.68], [-1.01, 1.49, 29.93], [-2.56, 1.92, 27.86], [-1.08, 3.68, 26.03]], "relaxed_positions_A": [[-0.81, 2.13, 7.54], [-0.81, 5.48, 7.55], [-2.88, 1.99, 8.34], [-2.89, 5.6, 8.34], [-4.13, 3.8, 8.05], [-0.05, 3.8, 8.45], [-6.21, 0.01, 8.78], [-3.68, 0.01, 8.96], [-0.53, 3.79, 10.51], [-3.07, 3.79, 10.52], [-3.1, 0.0, 10.96], [-1.04, 7.58, 11.15], [-6.14, 1.93, 11.68], [-6.14, 5.64, 11.69], [-3.87, 1.7, 11.86], [-3.87, 5.89, 11.86], [-0.79, 2.12, 13.85], [-0.79, 5.47, 13.85], [-3.04, 1.88, 13.99], [-3.04, 5.71, 13.99], [-4.11, 3.79, 14.58], [-0.02, 3.79, 14.79], [-6.14, 0.0, 15.04], [-3.64, 0.0, 15.14], [-0.56, 3.79, 16.79], [-3.06, 3.79, 16.89], [-3.1, 0.0, 17.14], [-1.04, 0.0, 17.35], [-6.12, 1.92, 17.94], [-6.12, 5.67, 17.94], [-3.86, 1.68, 18.09], [-3.86, 5.91, 18.09], [-0.67, 2.07, 20.09], [-0.72, 5.48, 20.09], [-2.95, 2.06, 20.16], [-3.0, 5.5, 20.16], [-4.09, 3.75, 21.16], [-0.01, 3.78, 21.01], [-5.94, 7.56, 20.99], [-3.46, 7.59, 20.99], [-0.93, 3.75, 22.88], [-3.73, 5.04, 23.28], [-3.34, 7.5, 23.05], [-1.2, 7.51, 23.4], [-7.41, 1.8, 24.56], [-7.27, 5.52, 24.6], [-3.26, 1.84, 25.67], [-3.26, 5.57, 25.72], [-6.96, 2.13, 7.54], [-6.96, 5.48, 7.55], [-9.03, 1.99, 8.34], [-9.03, 5.6, 8.34], [-10.28, 3.8, 8.05], [-6.2, 3.8, 8.45], [-0.06, 0.01, 8.78], [-9.83, 0.01, 8.96], [-6.68, 3.79, 10.51], [-9.22, 3.79, 10.52], [-9.24, 0.0, 10.96], [-7.18, 7.58, 11.15], [-12.28, 1.93, 11.68], [-12.29, 5.64, 11.69], [-10.02, 1.7, 11.86], [-10.02, 5.89, 11.86], [-6.93, 2.12, 13.85], [-6.93, 5.47, 13.85], [-9.19, 1.88, 13.99], [-9.19, 5.71, 13.99], [-10.26, 3.79, 14.58], [-6.17, 3.79, 14.79], [-12.28, 0.0, 15.04], [-9.79, 0.0, 15.14], [-6.71, 3.79, 16.79], [-9.21, 3.79, 16.89], [-9.25, 0.0, 17.14], [-7.19, 0.0, 17.35], [-12.27, 1.92, 17.94], [-12.27, 5.67, 17.94], [-10.01, 1.68, 18.09], [-10.01, 5.91, 18.09], [-6.9, 2.13, 20.11], [-6.93, 5.41, 20.13], [-9.18, 2.01, 20.21], [-9.22, 5.69, 20.26], [-10.21, 3.81, 21.17], [-6.22, 3.76, 21.19], [-11.91, 7.54, 21.46], [-9.45, 0.09, 21.44], [-6.87, 3.67, 23.27], [-9.53, 5.1, 23.3], [-8.73, 7.55, 23.49], [-6.57, 7.45, 23.47], [-0.16, 1.84, 23.72], [-0.07, 5.63, 23.7], [-11.17, 1.82, 25.55], [-11.19, 5.57, 25.59], [-11.32, 5.59, 35.83], [-9.28, 7.48, 35.24], [-11.32, 3.7, 33.19], [-9.27, 5.6, 32.65], [-11.41, 3.7, 29.96], [-9.24, 5.53, 29.27], [-11.96, 5.51, 27.91], [-9.28, 7.48, 26.53], [-7.22, 5.59, 35.83], [-5.18, 7.48, 35.24], [-7.22, 3.7, 33.19], [-5.17, 5.6, 32.65], [-7.24, 3.7, 29.98], [-5.29, 5.51, 29.21], [-7.24, 5.58, 27.19], [-5.31, 7.52, 26.2], [-3.12, 5.59, 35.83], [-1.08, 7.48, 35.24], [-3.12, 3.7, 33.19], [-1.08, 5.6, 32.65], [-3.08, 3.69, 29.97], [-1.07, 6.03, 30.1], [-2.59, 5.46, 28.0], [-1.1, 7.5, 26.36], [-11.32, 1.8, 35.83], [-9.28, 3.69, 35.24], [-11.32, 7.49, 33.19], [-9.27, 1.81, 32.65], [-11.04, 7.49, 29.89], [-9.23, 1.86, 29.26], [-11.95, 1.87, 27.88], [-9.28, 3.69, 26.66], [-7.22, 1.8, 35.83], [-5.18, 3.69, 35.24], [-7.22, 7.49, 33.19], [-5.17, 1.81, 32.65], [-7.21, 7.5, 29.83], [-5.3, 1.88, 29.21], [-7.25, 1.81, 27.15], [-5.28, 3.68, 26.52], [-3.12, 1.8, 35.83], [-1.08, 3.69, 35.24], [-3.12, 7.49, 33.19], [-1.08, 1.81, 32.65], [-3.47, 7.49, 29.78], [-1.07, 1.37, 30.08], [-2.59, 1.9, 27.96], [-1.09, 3.68, 26.11]], "largest_force_eV_per_A": 0.073}, "notes_on_the_results": {"warnings": ["The joined cell has rearranged, moving an atom of S in AgCu₂PS₄ by 1.8 Å, and another search could end elsewhere.", "The crystals have begun to react or mix, and the values include that. These atoms have lost at least half of their shortest bonds to their own crystal, and are bonded to the other: 4 S of AgCu₂PS₄ (from P to Rh) and 1 P of AgCu₂PS₄ (from S to La)."]}, "run_times": ["structure search with the learned potential PET-MAD and D3 (144 atoms): 339 s on 16 vCPUs (AMD EPYC).", "r²SCAN+rVV10 potentials and edges of a bulk crystal in our DFT code (16 atoms): 9 s on 16 vCPUs (AMD EPYC).", "HSE06 band edges of a bulk crystal in our DFT code (16 atoms): 15 s on 16 vCPUs (AMD EPYC).", "r²SCAN+rVV10 relaxation of a slab in our DFT code, 2 runs (96 to 144 atoms): 122 to 781 s each on 16 vCPUs (AMD EPYC, Intel Xeon).", "r²SCAN+rVV10 single point of a slab in our DFT code (144 atoms): 163 s on 60 vCPUs (AMD EPYC).", "r²SCAN+rVV10 single point of a slab in our DFT code (96 atoms): 73 s on 16 vCPUs (AMD EPYC).", "r²SCAN+rVV10 relaxation of a slab in our DFT code (48 atoms): 224 s on 16 vCPUs (AMD EPYC).", "r²SCAN+rVV10 single point of a slab in our DFT code (48 atoms): 250 s on 16 vCPUs (AMD EPYC)."]}